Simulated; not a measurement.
{"formula": "Fr3La(AsO4)2", "space_group": "P-3m1", "property": "band gap", "method": {"name": "HSE06, without phonons or spin–orbit coupling, but for the values that name the coupling", "program": "dft", "known_error": "In our tests on crystals other than halides to which it gave 4 to 6 eV, HSE06 missed 14 measured band gaps by 0.4 eV on average, nearly always too narrow, and 28 edges of absorption by as much, either way."}, "notes": ["The change that spin–orbit coupling makes to the gap is from HSE06 made self-consistent with it.", "The remaining notes are on the crystal's structure and ground state.", "Nearly all the compounds of Fr from which the hull is built are copies of like elements' compounds, so a missing competing phase is likelier than usual."], "structure": {"cell": {"a": 6.202, "c": 8.795}, "sites": [["Fr", "1a", 0, 0, 0], ["Fr", "2d", "1/3", "2/3", 0.2456], ["La", "1b", 0, 0, 0.5], ["As", "2d", "1/3", "2/3", 0.7213], ["O", "2d", "1/3", "2/3", 0.9108], ["O", "6i", 0.1842, 0.8158, 0.6549]], "relaxed_in": "r²SCAN", "starting_structure": "a guess, made by putting other elements into another crystal's structure, with its cell estimated from like compounds, by learned potentials and a fit to DFT's volumes"}, "values": {"band_gap_eV": 5.5, "gap_type": "indirect, but nearly direct", "valence_top_at": "A", "conduction_bottom_at": "Γ", "least_direct_gap_eV": 5.52, "least_direct_gap_at": "Γ", "band_gap_with_spin_orbit_eV": 5.48, "gap_type_with_spin_orbit": "direct, or nearly so", "least_direct_gap_with_spin_orbit_eV": 5.48}, "ground_state": {"method": "r²SCAN", "program": "dft", "energy_above_hull_meV_per_atom": 0, "band_gap_eV": 4.53, "band_gap_with_spin_orbit_eV": 4.52, "magnetic_order": "none"}, "run_times": {"this_property": ["HSE06 single point with band energies (14 atoms, 18 k-points, bands at 3 k-points): 30 s on 16 vCPUs (Intel Xeon).", "HSE06 single point (14 atoms, 18 k-points): 12 s on 16 vCPUs (Intel Xeon).", "HSE06+SOC single point (14 atoms, 18 k-points): 3.0 min on 32 vCPUs (Intel Xeon).", "Together these used 1.8 vCPU-hours."]}}